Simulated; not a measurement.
{"title": "H dissolved in HfC, between its sites and at its vacancies", "series": ["H in conducting carbides, at vacancies", "H in conducting carbides, between the sites", "Light impurities in HfC, at C vacancies", "Light impurities in HfC, at Hf vacancies", "Light impurities in HfC, between the sites"], "method": "Plane-wave PAW DFT in VASP 6.6.1, in a neutral periodic cell of the ideal crystal, of fixed size, with no spin–orbit coupling. The supercells have no spin, though PBEsol tested the guest's main structures for a moment. The learned potentials PET-OMat-S 1.0 and PET-MAD-S 1.6 proposed structures and shaped the optimiser's steps, and give none of the values. r²SCAN relaxed them with quicker settings: a coarse 2×2×2 k-mesh, a smearing of 0.2 eV, a cutoff of 400 eV, and softer PAW datasets, some with fewer semicore shells. Those also gave the guest's force constants, by central differences with the host held still. Its final energies are single points at 500 eV, with the recommended or harder datasets, on a 5×5×5 mesh in the coarse mesh's density (Harris's energy), extrapolated from a smearing of 0.1 eV to none. For those each structure was given any symmetry that it had within 0.1 Å, and stretched to those datasets' lattice, which was relaxed at 800 eV. r²SCAN+rVV10, PBEsol and RPBE gave single points at those structures on the coarse mesh, stretched to each one's own lattice (for r²SCAN+rVV10 only to first order, by the pressure), and take r²SCAN's correction for the mesh and its force constants. Each relaxed its own gases and elements.", "search": "Each potential relaxed the guest from starts all over the crystal and within 2.8 Å of each vacancy, and shook the lowest forms. Forms with a neighbour of another element in the vacancy, and the guest at that neighbour's site, were also sought. r²SCAN screened the unlike low ones by single points, and relaxed the likeliest. A lower form can be missed, and the guest meets no other defect or guest. Twenty random cases were searched again, harder and from another seed but with the same potentials. They gave no lower interstitial, and one trap that was 0.04 eV lower. ", "definitions": "A solution energy is that of putting one guest atom in the crystal, in the lowest form found, and is positive where that costs energy. It's static unless it has the zero-point energies, of the guest and the gas alone. At a vacancy the guest may take the empty site or lie beside it, and the removed atom joins its own pure element (diamond; hexagonal close-packed Hf), so those energies are lower in a crystal that is poor in that element, and the sites are not for one equilibrium. A binding energy is that gained when an interstitial guest meets a vacancy that is already there. A solubility is the guests per host atom in equilibrium with 1 bar of each named gas, for an ideal gas and guests that don't meet. Above about −2 it only says how far the guest's activity must fall for the solution to be dilute, and any compound that the guest forms with the host would cap it. Values at a temperature count the guest's own harmonic vibrations and its equivalent places, but not the host's vibrations, expansion, melting or changes of phase, which can be worth a decade or two. A relaxation volume is the defect's swelling of the crystal at a fixed shape: the rise in the cell's pressure times its volume, over the bulk modulus for an even scaling of the perfect crystal. A free crystal's can differ much where the crystal is anisotropic or its atoms shift under pressure, and a small one even in sign. The strain energy is roughly what the even swelling would release, and hasn't been taken off.", "known_errors": "We found no sound measurement for this sort of guest and host, so these values are unchecked. In tests, a still finer mesh moved solution and binding energies by up to 0.07 eV (6%) in eight cases, harder datasets at 600 eV by up to 0.04 eV (1%) in six, and a self-consistent density moved five solution energies by up to 0.03 eV (1%). Seventeen metals' vacancies were within 3% of a second program's. The fine mesh's own correction can be 0.6 eV (20 to 60%), so the other methods, which borrow it, aren't wholly independent. The cell's size wasn't tested. Relaxation volumes come from the coarse mesh, and were up to 12% off for five interstitials, and probably about 20% for copper's vacancy, though one doubtful test gave 50%.", "host": {"name": "HfC", "structure": "rock salt", "space_group": "Fm-3m (225)", "r²SCAN lattice constants, Å": [4.639, 4.639, 4.639], "r²SCAN bulk modulus, under a uniform stretch with no relaxation, GPa": 252, "supercell": "128 sites, about 13 Å or more from their images", "formation energy, eV per atom": {"r²SCAN": -1.16, "r²SCAN+rVV10": -1.17, "PBEsol": -1.01, "RPBE": -0.98}, "r²SCAN mean Bader charges, e": {"Hf": 2.0, "C": -2.0}}, "forms": {"as an interstitial": {"solution energy, eV": {"from H₂ gas": {"static": {"r²SCAN": 0.8, "r²SCAN+rVV10": 0.78, "PBEsol": 0.72, "RPBE": 0.96}, "with zero-point energies": {"r²SCAN": 0.98, "r²SCAN+rVV10": 0.95, "PBEsol": 0.89, "RPBE": 1.14}}}, "agreement": "r²SCAN, r²SCAN+rVV10, PBEsol and RPBE put the static solution energy from H₂ gas from 0.72 to 0.96 eV, a spread of 30% of r²SCAN's value.", "log₁₀ of the solubility in this form": {"under H₂": {"100 °C": {"r²SCAN": -15.4, "r²SCAN+rVV10": -15.0, "PBEsol": -14.3, "RPBE": -17.6}, "400 °C": {"r²SCAN": -9.9, "r²SCAN+rVV10": -9.7, "PBEsol": -9.3, "RPBE": -11.1}, "800 °C": {"r²SCAN": -7.4, "r²SCAN+rVV10": -7.3, "PBEsol": -7.0, "RPBE": -8.2}}}, "r²SCAN's lowest form": {"form": "The guest lies 1.08 Å from the nearest site, which is one of C.", "guest's nearest atoms' distances, Å": {"C": [1.14]}, "guest's Bader charge, e": -0.27, "guest's Bader volume, Å³": 3.0, "quanta of the guest's vibrations, meV": [161, 161, 293], "relaxation volume, Å³": 2.7, "strain energy of the fixed cell, eV": 0.0, "atoms around the guest (x y z from it, Å)": "C -0.66 -0.66 -0.66; Hf -0.65 -0.65 1.77; Hf -0.65 1.77 -0.65; Hf 1.77 -0.65 -0.65; C -0.63 1.69 1.69; C 1.69 -0.63 1.69; C 1.69 1.69 -0.63; Hf 1.68 1.68 1.68; Hf -2.97 -0.62 -0.62; Hf -0.62 -2.97 -0.62; Hf -0.62 -0.62 -2.97; C 1.70 -2.94 -0.63; C -2.94 1.70 -0.63; C 1.70 -0.63 -2.94; C -0.63 1.70 -2.94; C -2.94 -0.63 1.70; C -0.63 -2.94 1.70"}}, "at the C vacancy": {"lone vacancy's formation energy, eV": {"r²SCAN": 1.46, "r²SCAN+rVV10": 1.54, "PBEsol": 1.21, "RPBE": 1.13}, "solution energy, with the making of the vacancy, eV": {"from H₂ gas": {"static": {"r²SCAN": 0.54, "r²SCAN+rVV10": 0.56, "PBEsol": 0.27, "RPBE": 0.5}, "with zero-point energies": {"r²SCAN": 0.54, "r²SCAN+rVV10": 0.56, "PBEsol": 0.27, "RPBE": 0.5}}}, "binding energy, eV": {"static": {"r²SCAN": 1.73, "r²SCAN+rVV10": 1.75, "PBEsol": 1.67, "RPBE": 1.59}, "with zero-point energies": {"r²SCAN": 1.9, "r²SCAN+rVV10": 1.92, "PBEsol": 1.84, "RPBE": 1.76}}, "agreement": "r²SCAN, r²SCAN+rVV10, PBEsol and RPBE put the static binding energy from 1.59 to 1.75 eV, a spread of 9% of r²SCAN's value.", "log₁₀ of the vacancies per host atom that would trap half of the guests": {"100 °C": {"r²SCAN": -25.1, "r²SCAN+rVV10": -25.4, "PBEsol": -24.3, "RPBE": -23.3}, "400 °C": {"r²SCAN": -13.9, "r²SCAN+rVV10": -14.0, "PBEsol": -13.4, "RPBE": -12.8}, "800 °C": {"r²SCAN": -8.7, "r²SCAN+rVV10": -8.8, "PBEsol": -8.4, "RPBE": -8.1}}, "in r²SCAN": {"form": "The guest is on a site of C, 0.0 Å from its centre.", "guest's nearest atoms' distances, Å": {"Hf": [2.44, 2.44, 2.44, 2.44, 2.44, 2.44]}, "guest's Bader charge, e": -0.73, "guest's Bader volume, Å³": 8.2, "quanta of the guest's vibrations, meV": [92, 92, 92], "relaxation volume, Å³": 0.8, "strain energy of the fixed cell, eV": 0.0, "atoms around the guest (x y z from it, Å)": "Hf -2.44 0.00 0.00; Hf 0.00 -2.44 0.00; Hf 0.00 0.00 2.44; Hf 0.00 0.00 -2.44; Hf 0.00 2.44 0.00; Hf 2.44 0.00 0.00; C 0.00 2.30 2.30; C 0.00 -2.30 -2.30; C 2.30 0.00 2.30; C 2.30 -2.30 0.00; C -2.30 0.00 -2.30; C -2.30 2.30 0.00; C 2.30 2.30 0.00; C 2.30 0.00 -2.30; C 0.00 2.30 -2.30; C -2.30 -2.30 0.00; C -2.30 0.00 2.30; C 0.00 -2.30 2.30"}}, "at the Hf vacancy": {"lone vacancy's formation energy, eV": {"r²SCAN": 9.2, "r²SCAN+rVV10": 9.48, "PBEsol": 9.0, "RPBE": 8.22}, "solution energy, with the making of the vacancy, eV": {"from H₂ gas": {"static": {"r²SCAN": 7.94, "r²SCAN+rVV10": 8.17, "PBEsol": 7.79, "RPBE": 7.28}, "with zero-point energies": {"r²SCAN": 7.96, "r²SCAN+rVV10": 8.19, "PBEsol": 7.81, "RPBE": 7.3}}}, "binding energy, eV": {"static": {"r²SCAN": 2.07, "r²SCAN+rVV10": 2.09, "PBEsol": 1.92, "RPBE": 1.9}, "with zero-point energies": {"r²SCAN": 2.22, "r²SCAN+rVV10": 2.24, "PBEsol": 2.08, "RPBE": 2.05}}, "agreement": "r²SCAN, r²SCAN+rVV10, PBEsol and RPBE put the static binding energy from 1.90 to 2.09 eV, a spread of 9% of r²SCAN's value.", "log₁₀ of the vacancies per host atom that would trap half of the guests": {"100 °C": {"r²SCAN": -29.4, "r²SCAN+rVV10": -29.7, "PBEsol": -27.5, "RPBE": -27.2}, "400 °C": {"r²SCAN": -16.2, "r²SCAN+rVV10": -16.4, "PBEsol": -15.2, "RPBE": -15.0}, "800 °C": {"r²SCAN": -10.2, "r²SCAN+rVV10": -10.3, "PBEsol": -9.5, "RPBE": -9.4}}, "the lone vacancy, in r²SCAN": "Its lowest form found isn't the plain one. Sites with no atom of their own within 0.7 Å: Hf (0.0 Å from the emptied site), C (2.3 Å from the emptied site). An atom of C (1.2 Å from the emptied site) lies off the sites, or shares one.", "in r²SCAN": {"form": "The guest is on a site of C, 0.26 Å from its centre. Site with no atom of its own within 0.7 Å: Hf (2.6 Å from the guest). An atom of C (2.8 Å from the guest) lies off the sites, or shares one.", "guest's nearest atoms' distances, Å": {"Hf": [2.16, 2.41, 2.41, 2.46, 2.46]}, "guest's Bader charge, e": -0.69, "guest's Bader volume, Å³": 8.4, "quanta of the guest's vibrations, meV": [85, 88, 133], "relaxation volume, Å³": 2.0, "strain energy of the fixed cell, eV": 0.0, "atoms around the guest (x y z from it, Å)": "Hf 0.02 -0.02 2.16; Hf -0.01 2.41 -0.20; Hf -2.41 0.01 -0.20; Hf 2.45 -0.02 -0.29; Hf 0.02 -2.45 -0.29; C -0.86 0.86 -2.55; C -2.28 -0.01 2.04; C 0.01 2.28 2.04; C 0.02 -2.32 2.05; C 2.32 -0.02 2.05; C -0.10 1.97 -2.52; C -1.97 0.10 -2.52; C 2.29 2.27 -0.27; C -2.27 -2.29 -0.27; C 2.30 -2.30 -0.26; C -2.31 2.31 -0.23"}}}, "run_times": ["a perfect crystal, relaxed in r²SCAN in VASP, 4 runs (2 atoms): 63 to 262 s each on 32 vCPUs (AMD EPYC).", "a perfect crystal, relaxed in PBEsol in VASP, 3 runs (2 atoms): 49 to 167 s each on 32 vCPUs (AMD EPYC).", "a perfect crystal, relaxed in RPBE in VASP, 3 runs (2 atoms): 35 to 115 s each on 32 vCPUs (AMD EPYC, Intel Xeon).", "a perfect crystal, relaxed in r²SCAN+rVV10 in VASP, 3 runs (2 atoms): 68 to 176 s each on 32 vCPUs (AMD EPYC).", "a reference gas, relaxed in r²SCAN in VASP, with its vibrations (2 atoms): 197 s on 16 vCPUs (AMD EPYC).", "a reference gas, relaxed in PBEsol in VASP, with its vibrations (2 atoms): 195 s on 16 vCPUs (AMD EPYC).", "a reference gas, relaxed in RPBE in VASP, with its vibrations (2 atoms): 90 s on 16 vCPUs (AMD EPYC).", "a reference gas, relaxed in r²SCAN+rVV10 in VASP, with its vibrations (2 atoms): 550 s on 16 vCPUs (AMD EPYC).", "single points in r²SCAN and r²SCAN+rVV10 in VASP, with Bader charges by critic2, and r²SCAN's levels on the fine mesh, 7 runs (127 to 129 atoms): 2,950 to 7,003 s each on 32 vCPUs (AMD EPYC).", "a PBEsol single point in VASP, on the coarse mesh, 7 runs (127 to 129 atoms): 1,038 to 2,277 s each on 16 vCPUs (AMD EPYC, Intel Xeon).", "a RPBE single point in VASP, on the coarse mesh, 7 runs (127 to 129 atoms): 1,109 to 2,349 s each on 16 vCPUs (AMD EPYC, Intel Xeon).", "a search for forms and paths with the learned potential PET-OMat-S 1.0, which only proposes structures (129 atoms): 3,730 s on 8 vCPUs (AMD EPYC).", "a search for forms and paths with the learned potential PET-MAD-S 1.6, which only proposes structures (129 atoms): 3,084 s on 8 vCPUs (AMD EPYC).", "the choice of the next runs, with any further paths from the learned potential PET-OMat-S 1.0, 3 runs: 1 to 2 s each on 4 vCPUs (AMD EPYC, Intel Xeon).", "a r²SCAN single point in VASP, to screen a proposed structure, 24 runs (127 to 129 atoms): 719 to 3,081 s each on 16 vCPUs (AMD EPYC, Intel Xeon).", "a r²SCAN relaxation in VASP, with the guest's force constants, 3 runs (128 to 129 atoms): 1,608 to 3,750 s each on 32 vCPUs (AMD EPYC).", "a r²SCAN search for a saddle in VASP, with the guest's force constants and a descent to its ends (129 atoms): 4,859 s on 32 vCPUs (AMD EPYC).", "PBEsol single points in VASP, with and without spin, 4 runs (128 to 129 atoms): 1,796 to 2,246 s each on 16 vCPUs (AMD EPYC, Intel Xeon).", "a search for single sites' forms with the learned potential PET-MAD-S 1.6, which only proposes structures, 2 runs (127 atoms): 583 to 755 s each on 4 vCPUs (AMD EPYC).", "a search for single sites' forms with the learned potential PET-OMat-S 1.0, which only proposes structures, 2 runs (127 atoms): 448 to 551 s each on 4 vCPUs (AMD EPYC).", "a r²SCAN relaxation in VASP, 5 runs (127 atoms): 941 to 2,894 s each on 32 vCPUs (AMD EPYC, Intel Xeon).", "a search for the guest's forms at a vacancy with the learned potential PET-OMat-S 1.0, which only proposes structures, 4 runs (128 atoms): 135 to 235 s each on 8 vCPUs (AMD EPYC).", "a search for the guest's forms at a vacancy with the learned potential PET-MAD-S 1.6, which only proposes structures, 2 runs (128 atoms): 210 to 291 s each on 8 vCPUs (AMD EPYC)."]}